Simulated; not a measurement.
{"formula": "CrSb2Se4", "space_group": "C2/m", "property": "magnetic ground state among collinear orders", "method": {"name": "r²SCAN+rVV10", "program": "dft", "known_error": "On metals of V to Ni other than oxides and halides in our tests, it told rightly whether a magnet has a net moment or is an antiferromagnet in 82 of 96, made strong magnets' net moments 14% too large on average, and gave moments to 13 of 22 that have no magnetic order. Its competing phases and elements may have used any of our builds. Put on one zero, their energies agreed within 0.13 meV per atom in nine of ten, but about one magnetic run in fifty ended in another state."}, "notes": ["The moments are spins alone, and a site's is that within a sphere whose radius is about 0.4 of its atom's shortest bond.", "A label such as Cr1 counts that element's sites, in the structure's order.", "The values with spin–orbit coupling rest on a further run, with no atom moved and the spins started along c. All the others leave it out.", "The polarisation is averaged over about 0.1 eV.", "Without a U, r²SCAN+rVV10 can turn an insulating sulfide or selenide with moments into a metal, as r²SCAN did GaV₄S₈ in our tests, though most such metals had no gap in HSE06 either.", "r²SCAN+rVV10 can give a metal moments that are too large, or that the real one lacks, and can choose the wrong order."], "caution": "Some of these results are doubtful; see the notes after them.", "values": {"magnetic_order": "ferromagnetic", "kind_of_order_is_decided_in_this_method": true, "net_moment_μB_per_formula_unit": 4.0, "magnetisation_T": 0.26, "site_moments_μB": {"Cr1": 3.47, "Cr2": 3.42, "Sb1": 0.05, "Sb2": 0.07, "Se1": -0.04, "Se2": -0.03, "Se3": -0.04, "Se4": -0.05}, "spin_polarisation_at_fermi_level_percent": 100, "whole_band_gap_of_the_insulating_spin_eV": 1.3, "with_spin_orbit": {"sizes_of_spin_moments_μB": {"Cr": 3.44}, "net_spin_moment_μB_per_formula_unit": 3.99}, "without_it_on_the_same_k_points": {"sizes_of_spin_moments_μB": {"Cr": 3.45}, "net_spin_moment_μB_per_formula_unit": 4.0}, "list_of_orders": [{"order": "parallel spins", "energy_meV_per_magnetic_atom": 0}, {"order": "spins opposed in none of the Cr1–Cr1 pairs at 3.99 Å, none of the Cr2–Cr2 pairs at 3.99 Å, none of the Cr1–Cr1 pairs at 6.79 Å and half of the Cr1–Cr2 pairs at 7.62 Å", "energy_meV_per_magnetic_atom": 8.2}, {"order": "spins opposed in none of the Cr1–Cr1 pairs at 3.99 Å, none of the Cr2–Cr2 pairs at 3.99 Å, none of the Cr1–Cr1 pairs at 6.79 Å and all of the Cr1–Cr2 pairs at 7.62 Å", "energy_meV_per_magnetic_atom": 12.3}, {"order": "spins opposed in all of the Cr1–Cr1 pairs at 3.99 Å, none of the Cr2–Cr2 pairs at 3.99 Å, half of the Cr1–Cr1 pairs at 6.79 Å and half of the Cr1–Cr2 pairs at 7.62 Å", "energy_meV_per_magnetic_atom": 34}]}, "structure": {"cell": {"a": 12.977, "b": 3.991, "c": 15.242, "beta": 115.29}, "sites": [["Cr", "2a", 0, 0, 0], ["Cr", "2c", 0, 0, 0.5], ["Sb", "4i", 0.2283, 0, 0.3756], ["Sb", "4i", 0.3541, 0, 0.1335], ["Se", "4i", 0.0132, 0, 0.171], ["Se", "4i", 0.1608, 0, 0.673], ["Se", "4i", 0.345, 0, 0.9576], ["Se", "4i", 0.3993, 0, 0.5518]], "relaxed_in": "r²SCAN+rVV10", "starting_structure": "a guess, made by putting other elements into another crystal's structure, and relaxing or resizing it with learned potentials"}, "ground_state": {"method": "r²SCAN+rVV10", "program": "dft", "energy_above_hull_meV_per_atom": 83}, "notes_on_the_results": {"notes": ["By their coarse meshes of k-points, the list's energies can be several meV off.", "This is the lowest state found from 11 collinear starts. The list's distances and energies, per Cr, are from rougher runs with fewer k-points, on the structure relaxed from parallel spins. With the two compared states relaxed and with the full k-points, the best other state of short period (spins opposed in none of the Cr1–Cr1 pairs at 3.99 Å, none of Cr2–Cr2 at 3.99 Å, none of Cr1–Cr1 at 6.79 Å and all of Cr1–Cr2 at 7.62 Å) lies 11.3 meV per Cr higher. An order that turns over less often, as with two layers up and two down, or unevenly, as with one spin in four, lies closer to parallel spins, at +8.4 meV per Cr with the full k-points, but isn't counted as the best other state. The list leaves out further states, from +37 up.", "It is a half-metal, with its gap in the minority spin."]}}